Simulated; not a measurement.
{"series": "Diffusion of S along the Σ11 (332)[1-10] symmetric tilt boundary of metals", "what_changes": "the host", "about": "These values are gathered from the members' own records, and the series may have further members that aren't given here. A pair of members is compared in the methods that have both. The methods disagree on it if two put it in opposite orders, each by more than any stated margin, and it's otherwise too close to tell if one is within that margin. Signs are counted likewise. A percentage is null where the mean size is within the margin. Agreement between methods doesn't show that they're right.", "quantities": [{"quantity": "activation energy in the easiest direction, in eV", "methods_and_checks": ["r²SCAN forms and saddles in the DFT code, from a learned potential's search, with the other methods as single points on those structures, scaled to their own lattices. They're at 0 K, with one defect in a small periodic cell. Each activation energy counts from the lowest state in its own cell, so a boundary that binds the mover can have a higher one than the crystal and still carry more. H, B, C, N and O were made to travel only as interstitials. This sort missed its lab check, of activation energies in metals. Differences between guests in one metal were off by 0.41 eV, or 148% of their measured size. Differences between metals' self-diffusion were off by 0.50 eV, or 54% of their measured size. Most guests' measurements are of the triple product, which includes segregation, and were compared with the route's top over the guest in the perfect crystal. The median of three of our higher-energy boundaries stood for a polycrystal. Each was taken in its easiest direction, though a real polycrystal needs the harder ones too."], "members": [{"member": "Cu (fcc)", "r²SCAN": 0.63, "PBEsol": 0.65, "RPBE": 0.53}, {"member": "Mo (bcc)", "r²SCAN": 1.39, "PBEsol": 1.33, "RPBE": 1.24}], "agreement": {"margin": 0.05, "all methods": {"on_each_member's_sign": {"agree": 2, "disagree": 0}, "on_each_pair's_order": {"agree": 1, "disagree": 0}}, "PBEsol against r²SCAN": {"on_each_member's_sign": {"agree": 2, "disagree": 0}, "on_each_pair's_order": {"agree": 1, "disagree": 0}, "mean_difference": -0.02, "mean_absolute_difference_as_percent_of_the_mean_size": 4.0, "mean_absolute_difference_in_changes_between_members_as_percent_of_their_mean_size": 10.5}, "RPBE against r²SCAN": {"on_each_member's_sign": {"agree": 2, "disagree": 0}, "on_each_pair's_order": {"agree": 1, "disagree": 0}, "mean_difference": -0.125, "mean_absolute_difference_as_percent_of_the_mean_size": 12.4, "mean_absolute_difference_in_changes_between_members_as_percent_of_their_mean_size": 6.6}}}, {"quantity": "segregation energy of the lowest state, in eV (negative where it's bound)", "methods_and_checks": ["r²SCAN forms and saddles in the DFT code, from a learned potential's search, with the other methods as single points on those structures, scaled to their own lattices. They're at 0 K, with one defect in a small periodic cell. Each activation energy counts from the lowest state in its own cell, so a boundary that binds the mover can have a higher one than the crystal and still carry more. H, B, C, N and O were made to travel only as interstitials. This sort missed its lab check, of activation energies in metals. Differences between guests in one metal were off by 0.41 eV, or 148% of their measured size. Differences between metals' self-diffusion were off by 0.50 eV, or 54% of their measured size. Most guests' measurements are of the triple product, which includes segregation, and were compared with the route's top over the guest in the perfect crystal. The median of three of our higher-energy boundaries stood for a polycrystal. Each was taken in its easiest direction, though a real polycrystal needs the harder ones too."], "members": [{"member": "Cu (fcc)", "r²SCAN": -0.68, "PBEsol": -0.63, "RPBE": -0.58}, {"member": "Mo (bcc)", "r²SCAN": -2.26, "PBEsol": -1.93, "RPBE": -1.96}], "agreement": {"margin": 0.05, "all methods": {"on_each_member's_sign": {"agree": 2, "disagree": 0}, "on_each_pair's_order": {"agree": 1, "disagree": 0}}, "PBEsol against r²SCAN": {"on_each_member's_sign": {"agree": 2, "disagree": 0}, "on_each_pair's_order": {"agree": 1, "disagree": 0}, "mean_difference": 0.19, "mean_absolute_difference_as_percent_of_the_mean_size": 12.9, "mean_absolute_difference_in_changes_between_members_as_percent_of_their_mean_size": 17.7}, "RPBE against r²SCAN": {"on_each_member's_sign": {"agree": 2, "disagree": 0}, "on_each_pair's_order": {"agree": 1, "disagree": 0}, "mean_difference": 0.2, "mean_absolute_difference_as_percent_of_the_mean_size": 13.6, "mean_absolute_difference_in_changes_between_members_as_percent_of_their_mean_size": 12.7}}}, {"quantity": "activation energy in the easiest direction less the perfect crystal's, in eV", "methods_and_checks": ["r²SCAN forms and saddles in the DFT code, from a learned potential's search, with the other methods as single points on those structures, scaled to their own lattices. They're at 0 K, with one defect in a small periodic cell. Each activation energy counts from the lowest state in its own cell, so a boundary that binds the mover can have a higher one than the crystal and still carry more. H, B, C, N and O were made to travel only as interstitials. This sort missed its lab check, of activation energies in metals. Differences between guests in one metal were off by 0.41 eV, or 148% of their measured size. Differences between metals' self-diffusion were off by 0.50 eV, or 54% of their measured size. Most guests' measurements are of the triple product, which includes segregation, and were compared with the route's top over the guest in the perfect crystal. The median of three of our higher-energy boundaries stood for a polycrystal. Each was taken in its easiest direction, though a real polycrystal needs the harder ones too."], "members": [{"member": "Cu (fcc)", "r²SCAN": -0.84, "PBEsol": -0.96, "RPBE": -0.75}, {"member": "Mo (bcc)", "r²SCAN": -1.5, "PBEsol": -1.78, "RPBE": -1.51}], "agreement": {"margin": 0.05, "all methods": {"on_each_member's_sign": {"agree": 2, "disagree": 0}, "on_each_pair's_order": {"agree": 1, "disagree": 0}}, "PBEsol against r²SCAN": {"on_each_member's_sign": {"agree": 2, "disagree": 0}, "on_each_pair's_order": {"agree": 1, "disagree": 0}, "mean_difference": -0.2, "mean_absolute_difference_as_percent_of_the_mean_size": 17.1, "mean_absolute_difference_in_changes_between_members_as_percent_of_their_mean_size": 24.2}, "RPBE against r²SCAN": {"on_each_member's_sign": {"agree": 2, "disagree": 0}, "on_each_pair's_order": {"agree": 1, "disagree": 0}, "mean_difference": 0.04, "mean_absolute_difference_as_percent_of_the_mean_size": 4.3, "mean_absolute_difference_in_changes_between_members_as_percent_of_their_mean_size": 15.2}}}, {"quantity": "activation energy of that mover's dilute flux in the easiest direction less the perfect crystal's, in eV (with the segregation energy counted)", "methods_and_checks": ["r²SCAN forms and saddles in the DFT code, from a learned potential's search, with the other methods as single points on those structures, scaled to their own lattices. They're at 0 K, with one defect in a small periodic cell. Each activation energy counts from the lowest state in its own cell, so a boundary that binds the mover can have a higher one than the crystal and still carry more. H, B, C, N and O were made to travel only as interstitials. This sort missed its lab check, of activation energies in metals. Differences between guests in one metal were off by 0.41 eV, or 148% of their measured size. Differences between metals' self-diffusion were off by 0.50 eV, or 54% of their measured size. Most guests' measurements are of the triple product, which includes segregation, and were compared with the route's top over the guest in the perfect crystal. The median of three of our higher-energy boundaries stood for a polycrystal. Each was taken in its easiest direction, though a real polycrystal needs the harder ones too."], "members": [{"member": "Cu (fcc)", "r²SCAN": -1.52, "PBEsol": -1.59, "RPBE": -1.33}, {"member": "Mo (bcc)", "r²SCAN": -3.76, "PBEsol": -3.72, "RPBE": -3.47}], "agreement": {"margin": 0.05, "all methods": {"on_each_member's_sign": {"agree": 2, "disagree": 0}, "on_each_pair's_order": {"agree": 1, "disagree": 0}}, "PBEsol against r²SCAN": {"on_each_member's_sign": {"agree": 2, "disagree": 0}, "on_each_pair's_order": {"agree": 1, "disagree": 0}, "mean_difference": -0.015, "mean_absolute_difference_as_percent_of_the_mean_size": 2.1, "mean_absolute_difference_in_changes_between_members_as_percent_of_their_mean_size": 4.9}, "RPBE against r²SCAN": {"on_each_member's_sign": {"agree": 2, "disagree": 0}, "on_each_pair's_order": {"agree": 1, "disagree": 0}, "mean_difference": 0.24, "mean_absolute_difference_as_percent_of_the_mean_size": 9.1, "mean_absolute_difference_in_changes_between_members_as_percent_of_their_mean_size": 4.5}}}]}